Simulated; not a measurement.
{"film": "amorphous In–Ga–Zn oxide (In:Ga:Zn = 2:1:3)", "defect": "an oxygen vacancy", "series": "Oxygen vacancies in amorphous In–Ga–Zn oxide (In:Ga:Zn = 2:1:3), from site to site", "method": "Plane-wave PAW DFT in our DFT code, at the one k-point (¼, ¼, ¼) and at the film's own fixed lattice. r²SCAN found the structures, with the middle of a smooth cutoff at 330 eV in the searches and then at 540 eV. HSE06, DD-PBE0 and HISS are single points at those structures, at 510 eV. DD-PBE0 has 1/ε∞ = 0.26 of exact exchange, by the film's calculated ε∞, and HISS is a double range-separated hybrid. An even number of electrons was relaxed without spin, and then tested for a lower magnetic state in r²SCAN, but in the hybrids only at saddles with a narrow gap. \"HSE06, relaxed\" is no single point, but has each structure converged again in HSE06. At each charge DFT relaxed starting structures about the site, and for a full shell that stayed there a learned potential proposed more. The lowest form at the site was taken, which needn't be the lowest in the cell. Where hops were searched, it then settled, step by step, into any lower minimum that it reaches with its electrons kept, either over less than 0.2 eV or, if that minimum is no hop away, by a way no higher than its lowest hop. Values are for the settled form unless they say otherwise. A vacancy lies at that O site of the perfect film which is left over when all O are matched to those by the least movement, so it can move while trapped electrons stay on some of the same metals. An ionised one often settles at another site, and its main level then includes that move. Annealing, which wasn't done, would let an ionised one find lower sites and the glass close up further about it, and so raise its levels. A hop moves an O or H by over 1.5 Å to another site, or changes what an H is bonded to. It keeps any trapped electrons at every minimum and saddle on its way, and in r²SCAN has a barrier back of at least 0.15 eV. Its barrier is r²SCAN's highest saddle over the start, with no zero-point energy or correction for images. Where it has several, those within 0.1 eV of that one were tested too, and some lower ones, as where its prefactor is large. Its rate adds the waiting time over any of them that lengthens the wait by a quarter or more in some method. An untested one may still be the slowest. A rate is along that one way, and counts no time in any minimum but the start. A hop's end may fall further. A single hop may be undone, so these aren't the activation energies of diffusion. Climbing-image nudged elastic bands (NEBs) ran towards the likeliest neighbouring minima. A saddle was sought at each hump, and any that converged was relaxed down both sides, until saddles, or NEBs with no hump, joined the two ends, or a few rounds had run. The lowest hops found are given, with each sort of end in turn. Rates are from harmonic transition-state theory with quantum modes and no thermal expansion, times Skodje and Truhlar's tunnelling factor for a parabolic barrier. A prefactor is one saddle's rate divided by exp(−barrier/kT), so it includes the zero-point energy, which the barrier leaves out. Every method's rate has r²SCAN's prefactor, in which any other mode within 15 cm⁻¹ of zero counts as 15. The modes are the whole cell's, at the lower cutoff. Structures and charges are r²SCAN's. In, Ga and Zn count as bonded to O within 2.65, 2.35 and 2.5 Å, and to H within 2.45, 2.2 and 2.25. A bond to O is broken or made if it passes that by 0.15 Å on both sides. Coordinates are in Å from the O, the vacant site, the H or the middle of two H.", "film's_making": "The film is modelled by 7 cubic, periodic and stoichiometric cells of 162 atoms, with no surface and no hydrogen of their own. A learned potential cooled each from a melt, at 10 K/ps from 1,900 to 700 K, at no pressure. 3 more of this film's cells were dropped for beginning to crystallise. r²SCAN relaxed the cells to zero pressure, though a cube keeps a shear stress of about 1 GPa, and aged them: it put a vacancy (neutral, and +2) or a proton at each O, or a hydride beside each metal atom, relaxed, undid that and relaxed again, and kept any form that was over 0.04 eV lower with no O–O or metal–metal bond. A wider search can still find lower ones. A sputtered or ALD film isn't made so, and its structure may differ.", "known_errors": "At 34 sites r²SCAN's search was repeated with twice the effort and another seed. Of their 50 lowest barriers, 37 stayed within 0.05 eV. The rest moved by a median of 24%, and three several-fold, mostly as the defect began in another form. At the full cutoff and with opposite finite differences, 12 hops' r²SCAN prefactors moved by 0.08 of a decade (root mean square; 20%), but the harmonic approximation itself wasn't tested. Converged again in cells eight times as large, in r²SCAN at the lower cutoff, 61 barriers moved by 0.10 eV (root mean square; 12% of their mean), and most where the defect rearranges the film widely. Nine more had saddles whose filled level lay over r²SCAN's conduction edge or within 0.3 eV of it, and at least four of those ionised. Even with their electrons kept at the defect, the nine fell by 25% on average (17% in HSE06 at those structures), and two by over 75%. At the same structures, 31 r²SCAN barriers differed in VASP by 0.05 eV (root mean square; 6%). Against the RPA at the same structures, 36 barriers of defects with H were on average 12% lower in r²SCAN, and 7 to 8% in HSE06 and DD-PBE0, while HISS's scattered by 12%. For 24 of bare vacancies, the root mean square difference was 5% in HSE06 and DD-PBE0, 10% in r²SCAN and 14% in HISS. ", "lab_check": "We found no measured barrier or rate that is known to be this defect's, so these values are unchecked. Models of films' anneals and transistors' drift that were built on like calculations have missed their tests against measurements.", "cell": {"atoms": "In24 Ga12 Zn36 O90", "side_Å": 12.56, "film's_density_g/cm³": 6.06}, "site": "cell 1, site 143 (InZn2), an O that was chosen at random, apart from its cell's others", "charges": [{"charge": "+2", "start": {"vacant_O_site_in_the_perfect_film,_which_isn't_the_chosen_one": {"its_metals_(and_how_many_O_each_has)": "Zn at 1.90 Å (4 O), Zn at 1.92 Å (5 O), In at 2.17 Å (6 O), Zn at 2.50 Å (5 O)", "Bader_charge_e": -1.28, "electron's_potential_energy_over_the_mean_at_O_eV": 1.01}}, "search": "19 relaxations at neighbouring places, 70 NEBs and 71 saddles", "hops": [{"hop": "the vacancy moves", "saddles_on_the_way": 4, "at_the_highest": "a rearrangement on the way", "film's_change": {"furthest_move": "O by 2.35 Å", "move_over_0.5_Å": "5 O and 1 Zn", "bonds_broken": "1 In–O, 1 Ga–O and 6 Zn–O", "bonds_made": "5 In–O and 5 Zn–O"}, "saddle": {"its_unstable_mode_moves_most": "O", "moving_O's_metals": "Ga at 1.81 Å (4 O), Zn at 1.92 Å (4 O), Zn at 1.99 Å (4 O)", "atoms_within_3.5_Å_of_the_moving_O_xyz": "O 0.00 0.00 0.00; Ga 1.50 0.79 0.62; Zn -1.31 0.54 -1.30; Zn -0.18 -1.98 0.08; O 1.25 -0.01 2.34; O -0.71 -0.89 -2.48; O -1.32 -1.70 1.75; In -0.89 0.13 2.77; O 1.28 2.60 0.70; O -3.09 -0.08 -0.62; O 1.58 -2.69 0.69; Zn -0.59 2.94 1.10; Zn 1.14 -1.72 -2.47; O -1.41 2.45 -1.67; O 3.25 0.64 0.14; Ga 1.73 -1.81 2.33", "imaginary_wavenumber_cm⁻¹": 66}, "end": {"metals_about_the_emptied_site": "In2Zn2"}, "end_over_the_start_eV": {"r²SCAN": 1.09, "HSE06": 1.35, "DD-PBE0": 1.36, "HISS": 1.6, "HSE06, relaxed": 1.36}, "barrier_eV": {"r²SCAN": 1.32, "HSE06": 1.56, "DD-PBE0": 1.57, "HISS": 1.77, "HSE06, relaxed": 1.57}, "barrier's_range_across_methods": {"eV": 0.45, "percent_of_their_mean": 29}, "zero-point_change_eV": -0.06, "rates": {"100 °C": {"prefactor_THz": 45.0, "log10_of_the_rate_per_second": {"r²SCAN": -4.2, "HSE06": -7.4, "DD-PBE0": -7.6, "HISS": -10.3, "HSE06, relaxed": -7.6}, "range_in_decades": 6.1}, "250 °C": {"prefactor_THz": 37.0, "log10_of_the_rate_per_second": {"r²SCAN": 0.9, "HSE06": -1.4, "DD-PBE0": -1.6, "HISS": -3.5, "HSE06, relaxed": -1.6}, "range_in_decades": 4.3}, "400 °C": {"prefactor_THz": 35.0, "log10_of_the_rate_per_second": {"r²SCAN": 3.7, "HSE06": 1.9, "DD-PBE0": 1.8, "HISS": 0.3, "HSE06, relaxed": 1.8}, "range_in_decades": 3.4}}}, {"hop": "the vacancy moves", "saddles_on_the_way": 4, "at_the_highest": "a rearrangement on the way", "film's_change": {"furthest_move": "O by 2.10 Å", "move_over_0.5_Å": "5 O, 1 Zn, 1 Ga and 1 In", "bonds_broken": "1 In–O, 1 Ga–O and 4 Zn–O", "bonds_made": "5 In–O, 1 Ga–O and 4 Zn–O"}, "saddle": {"its_unstable_mode_moves_most": "O", "moving_O's_metals": "Zn at 1.91 Å (4 O), In at 2.06 Å (6 O), In at 2.15 Å (6 O)", "atoms_within_3.5_Å_of_the_moving_O_xyz": "O 0.00 0.00 0.00; Zn 0.46 -1.67 -0.80; In -0.32 2.00 0.37; In -1.60 -0.89 1.12; O -0.66 -2.64 0.60; O 1.10 1.59 2.02; In -1.53 0.32 -2.36; Zn 1.23 -0.32 2.57; O -2.71 -0.60 -0.88; O -0.24 -1.30 -2.70; O -1.86 2.08 -1.15; O -2.47 1.08 1.45; O 2.42 0.47 -1.89; Zn 2.54 1.66 0.83; O -0.52 -1.17 3.00; O 1.59 2.90 -0.55", "imaginary_wavenumber_cm⁻¹": 74}, "end": {"metals_about_the_emptied_site": "In2Ga"}, "end_over_the_start_eV": {"r²SCAN": 1.28, "HSE06": 1.4, "DD-PBE0": 1.41, "HISS": 1.54, "HSE06, relaxed": 1.41}, "barrier_eV": {"r²SCAN": 1.51, "HSE06": 1.47, "DD-PBE0": 1.47, "HISS": 1.46, "HSE06, relaxed": 1.48}, "barrier's_range_across_methods": {"eV": 0.05, "percent_of_their_mean": 3}, "zero-point_change_eV": 0.02, "other_saddles_that_slow_it": [{"over_r²SCAN's_highest_eV": {"r²SCAN": -0.03, "HSE06": -0.02, "DD-PBE0": -0.01, "HISS": 0.06}, "imaginary_wavenumber_cm⁻¹": 145, "zero-point_change_eV": 0.0, "prefactor_THz": {"100 °C": 5.9, "250 °C": 6.1, "400 °C": 6.2}}], "rates": {"100 °C": {"prefactor_THz": 3.4, "log10_of_the_rate_per_second": {"r²SCAN": -8.0, "HSE06": -7.4, "DD-PBE0": -7.4, "HISS": -7.9, "HSE06, relaxed": -7.6}, "range_in_decades": 0.6}, "250 °C": {"prefactor_THz": 4.0, "log10_of_the_rate_per_second": {"r²SCAN": -2.1, "HSE06": -1.7, "DD-PBE0": -1.7, "HISS": -2.0, "HSE06, relaxed": -1.8}, "range_in_decades": 0.4}, "400 °C": {"prefactor_THz": 4.3, "log10_of_the_rate_per_second": {"r²SCAN": 1.1, "HSE06": 1.5, "DD-PBE0": 1.4, "HISS": 1.2, "HSE06, relaxed": 1.4}, "range_in_decades": 0.3}}, "notes": ["In HISS there is little or no barrier back, so the end wouldn't last.", "Its rates count the other saddle given too, while the barrier and the prefactor beside them are those of r²SCAN's highest alone. A height over it is from single points at both saddles, as the search left them, with spin tested only at a narrow gap. Relaxed HSE06 takes HSE06's."]}, {"hop": "the vacancy moves", "saddles_on_the_way": 3, "film's_change": {"furthest_move": "O by 2.80 Å", "move_over_0.5_Å": "5 O, 2 Zn and 2 In", "bonds_broken": "2 In–O and 3 Zn–O", "bonds_made": "4 In–O and 5 Zn–O"}, "saddle": {"its_unstable_mode_moves_most": "O", "moving_O's_metals": "Zn at 1.85 Å (4 O), Zn at 1.85 Å (4 O), Zn at 1.96 Å (4 O)", "atoms_within_3.5_Å_of_the_moving_O_xyz": "O 0.00 0.00 0.00; Zn 0.88 1.45 -0.74; Zn -0.30 -0.84 1.62; Zn -0.45 -1.10 -1.56; O -2.11 -0.08 -1.45; O 1.48 -1.82 1.77; O 0.63 0.31 -2.85; In -2.21 1.88 -0.70; O 2.70 1.05 -1.23; O -0.35 2.76 -1.48; Zn 2.16 -0.71 -2.19; O -2.20 -1.29 1.89; O 0.20 -0.10 3.29", "imaginary_wavenumber_cm⁻¹": 90}, "end": {"metals_about_the_emptied_site": "InZn2"}, "end_over_the_start_eV": {"r²SCAN": 1.37, "HSE06": 1.32, "DD-PBE0": 1.31, "HISS": 1.23, "HSE06, relaxed": 1.33}, "barrier_eV": {"r²SCAN": 1.64, "HSE06": 1.66, "DD-PBE0": 1.65, "HISS": 1.59, "HSE06, relaxed": 1.68}, "barrier's_range_across_methods": {"eV": 0.09, "percent_of_their_mean": 5}, "zero-point_change_eV": 0.05, "rates": {"100 °C": {"prefactor_THz": 0.2, "log10_of_the_rate_per_second": {"r²SCAN": -10.8, "HSE06": -11.1, "DD-PBE0": -11.0, "HISS": -10.2, "HSE06, relaxed": -11.4}, "range_in_decades": 1.2}, "250 °C": {"prefactor_THz": 0.25, "log10_of_the_rate_per_second": {"r²SCAN": -4.4, "HSE06": -4.6, "DD-PBE0": -4.5, "HISS": -3.9, "HSE06, relaxed": -4.8}, "range_in_decades": 0.8}, "400 °C": {"prefactor_THz": 0.28, "log10_of_the_rate_per_second": {"r²SCAN": -0.8, "HSE06": -1.0, "DD-PBE0": -0.9, "HISS": -0.5, "HSE06, relaxed": -1.1}, "range_in_decades": 0.7}}}]}, {"charge": "0", "start": {"vacant_O_site_in_the_perfect_film": {"its_metals_(and_how_many_O_each_has)": "Zn at 1.85 Å (3 O), Zn at 2.10 Å (5 O), In at 2.15 Å (6 O)", "Bader_charge_e": -1.26, "electron's_potential_energy_over_the_mean_at_O_eV": -0.0}, "trapped_electrons": {"of_the_highest_filled_level": "In with 3 O has 16% (and gains 0.72 e), Zn with 2 O has 13% (and gains 0.40 e)", "closest_of_those_metals": "In–Zn at 2.63 Å, against 2.95 in the perfect film"}}, "search": "13 relaxations at neighbouring places, 24 NEBs and 28 saddles", "ionising": "It can give electrons to the conduction band. In r²SCAN the lowest such way found has its top 0.89 eV over the start. That is only an upper bound, and has no rate, since the band lies well over its true edge at this k-point. That way is lower than any hop that was found at this charge, so in r²SCAN it would probably ionise first.", "hops": [{"hop": "the vacancy moves", "saddles_on_the_way": 2, "film's_change": {"furthest_move": "O by 2.06 Å", "move_over_0.5_Å": "7 O, 1 In and 4 Zn", "bonds_broken": "2 In–O and 6 Zn–O", "bonds_made": "5 In–O, 1 Ga–O and 4 Zn–O"}, "saddle": {"its_unstable_mode_moves_most": "O", "moving_O's_metals": "In at 2.01 Å (5 O), In at 2.07 Å (5 O)", "atoms_within_3.5_Å_of_the_moving_O_xyz": "O 0.00 0.00 0.00; In -0.23 1.99 -0.11; In -0.95 -1.57 0.96; Zn 2.30 0.28 1.15; O 2.10 -1.60 0.75; In -0.20 0.24 -2.76; O -2.43 1.49 0.30; O -0.32 -2.86 -0.52; O 1.92 2.11 0.75; Zn 1.65 -2.25 -1.02; O -2.19 -0.59 -1.99; O -0.28 2.28 -2.22; Ga -3.21 0.01 -0.58; O -3.02 -1.18 0.85; O -0.18 -1.57 2.97", "imaginary_wavenumber_cm⁻¹": 112}, "end": {"trapped_electrons": {"of_the_highest_filled_level": "Zn with 2 O has 24% (and gains 0.64 e), Zn with 4 O has 10% (and gains 0.18 e)", "closest_of_those_metals": "Zn–Zn at 2.63 Å, against 2.98 in the perfect film"}, "metals_about_the_emptied_site": "In3Zn"}, "end_over_the_start_eV": {"r²SCAN": 1.05, "HSE06": 1.29, "DD-PBE0": 1.33, "HISS": 1.63, "HSE06, relaxed": 1.26}, "barrier_eV": {"r²SCAN": 1.3, "HSE06": 1.51, "DD-PBE0": 1.55, "HISS": 1.83, "HSE06, relaxed": 1.5}, "barrier's_range_across_methods": {"eV": 0.53, "percent_of_their_mean": 34}, "zero-point_change_eV": -0.08, "rates": {"100 °C": {"prefactor_THz": 1700.0, "log10_of_the_rate_per_second": {"r²SCAN": -2.3, "HSE06": -5.2, "DD-PBE0": -5.7, "HISS": -9.4, "HSE06, relaxed": -5.0}, "range_in_decades": 7.1}, "250 °C": {"prefactor_THz": 1300.0, "log10_of_the_rate_per_second": {"r²SCAN": 2.6, "HSE06": 0.6, "DD-PBE0": 0.2, "HISS": -2.5, "HSE06, relaxed": 0.7}, "range_in_decades": 5.1}, "400 °C": {"prefactor_THz": 1200.0, "log10_of_the_rate_per_second": {"r²SCAN": 5.3, "HSE06": 3.8, "DD-PBE0": 3.5, "HISS": 1.4, "HSE06, relaxed": 3.8}, "range_in_decades": 3.9}}, "notes": ["At the end, in r²SCAN, the highest filled level lies over the conduction edge or within 0.3 eV of it, so in a larger cell the band may take its electrons.", "Its prefactor is unusually large, as the modes are much softer at the saddle. The harmonic rate may be too high, or another of its saddles may limit it."]}]}], "note_on_the_runs": "A run of rough relaxations has up to four, with the time of all and the steps of the longest.", "run_times": ["rough r²SCAN relaxations of a search, in our DFT code, 7 runs (161 atoms): 41 to 317 s each on 8 vCPUs (AMD EPYC).", "rough r²SCAN bands, with their saddles and descents, in our DFT code, 94 runs (161 atoms): 75 to 2,832 s each on 8 vCPUs (AMD EPYC, Intel Xeon).", "rough r²SCAN relaxations of a search, in our DFT code, 3 runs (161 atoms): 780 to 1,744 s each on 4 vCPUs (Intel Xeon).", "r²SCAN saddle search and single point, in our DFT code, 5 runs (161 atoms): 174 to 440 s each on 8 vCPUs (AMD EPYC, Intel Xeon).", "single points in HSE06, DD-PBE0, HISS, with the search for lower states, in our DFT code, 8 runs (161 atoms): 37 to 95 s each on one H100.", "HSE06 saddle search and single point, in our DFT code, 4 runs (161 atoms): 26 to 36 s each on one H100.", "r²SCAN relaxation and single point, in our DFT code, 4 runs (161 atoms): 141 to 1,204 s each on 8 vCPUs (AMD EPYC, Intel Xeon).", "HSE06 relaxation and single point, in our DFT code, 4 runs (161 atoms): 21 to 25 s each on one H100.", "the whole cell's rough r²SCAN force constants, by finite differences, in our DFT code, 8 runs (161 atoms): 166 to 205 s each on one H100.", "single points in r²SCAN, HSE06, DD-PBE0, HISS, with the search for lower states, in our DFT code, 4 runs (161 atoms): 38 to 55 s each on one H100."]}